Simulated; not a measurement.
{"property": "local vibrational modes of a defect", "host": "α-quartz SiO₂", "formula": "SiO2", "defect": "an interstitial H paired with an interstitial O", "symbol": "H_i–O_i", "charge": "-1", "space_group_of_the_host": "P3_221", "series": ["Local modes of an interstitial H paired with another defect, in α-quartz SiO₂", "Local modes of H_i–O_i in α-quartz SiO₂, by charge", "Local modes of H_i–O_i(-1) across hosts"], "method": "Every value is calculated by DFT, and not measured, in the plane-wave PAW program VASP 6.6.1, and is in the meta-GGA r²SCAN unless it's under another method's name. The cell has 72 sites, on the lattice of r²SCAN in our DFT code, with one mean-value k-point, a cutoff of 500 eV and the PAW files H_GW, O_GW_new and Si. Its charge has a uniform background, and its forces no correction for that. Each run began with a rough one in PBEsol, from neutral atoms, whose mismatch in charge can set off a BRMIX warning there. The form and spin that it starts from were the lowest at this charge in HSE06, in a search of many sites, shapes and spins in our DFT code, on an earlier build, in which this charge is stable for some Fermi levels. That leaves out states whose carrier spreads into the host's bands. Such a search misses a lower form in about 4% of cases. r²SCAN relaxed that start, and moved each light atom (H#1 and O#2) by ±0.02 Å along three axes. The other force constants began as the perfect supercell's in r²SCAN, with guessed springs for new bonds. Those that a local mode needs were then calculated, by further moves along it, until at least 95% of it lay along calculated moves. That analysis is by our own code. To compare methods, the screened hybrid HSE06 and the GGAs PBEsol and RPBE were each set to relax the defect in that cell, and to move it there along the highest of those modes, up to three (only the highest of a degenerate set), allowing for a small change in their shape. All keep that one lattice. Each method's own would change its values. A stretch's anharmonic levels solve Schrödinger's equation on r²SCAN's curve along that mode alone. That leaves out its coupling to bends, rotation and the neighbours' own motion, which matters most for H between two atoms or in a strong hydrogen bond. There is no dispersion term, spin–orbit coupling, temperature or zero-point expansion of the lattice.", "lab_check": "For modes of H, r²SCAN passed a check against 43 measured lines, mostly stretches, in Si, Ge, III–V and II–VI compounds and oxides. Taking the anharmonic fundamental where one is given, it was 3.3% off on average and 12% at worst, and its changes between defects in one host were 15% off, with the right sign in all 61 that were over 3%. Ten of those stretches have only a harmonic value, which was 5% too high on average. With the same anharmonic shifts, HSE06 was about 4% off (mostly too high), PBEsol 6% (mostly too low) and RPBE 3%. For modes of heavier atoms, r²SCAN passed a check against 45 measured lines in semiconductors, with none in an oxide. It found no mode for one. Its harmonic values of the rest were 2.0% off on average and 9% at worst, and its changes between defects in one host were 8% off, with the right sign in 269 of the 270 that were over 3%. HSE06 was about 2% off, and PBEsol and RPBE 3 to 4% too low. Over both H and heavier atoms, 45 isotope shifts were 4.6% off. Most of the measured lines were read in abstracts, reviews and tables, and no mode in a gap of the host's bands was among them.", "known_error": "In 95 defects in oxides, nitrides and other crystals with wide gaps, a cell of about twice this size changed local modes by 0.5% on average and 2.6% at most, but for one that relaxed otherwise. A 2×2×2 k-mesh changed those of about 120 defects by 0.2% on average and 3% at most. Harder PAW files at 950 eV changed 115 defects' modes by 0.5% on average and 7% at most. Moving every atom changed three defects' by at most 0.2%. A mode near a band's edge can count as local in one cell and not in another, and one can be missed if it's weakly localised, above all in a gap, or if it lies mostly on a displaced neighbour. Under 1,000 cm⁻¹ HSE06's values, which come from its forces, are now and then rough. ", "definitions": "A local mode here lies outside the perfect crystal's phonon bands (over 1% above their top, or in a gap and 2.5% clear of them), and has at least 30% of its kinetic energy on the light atoms and their neighbours. The defect's other atoms may have modes of their own, which are given apart, and only where they were calculated and lie over 2% above the bands. The point group is that of the atoms within about 3 Å of the defect, to 0.05 Å. Modes that it makes degenerate are given as one, at their mean, since the cell's shape and its k-points can split them, and can lower the point group too. Wavenumbers are harmonic unless they're called anharmonic, and are for each element's commonest isotope. Whether a mode shows in infrared absorption or Raman scattering isn't calculated. A light atom's force constants and own wavenumbers are with every other atom held, along its three principal axes, and aren't lines of a spectrum. Its quartiles are those of the wavenumbers among which its kinetic energy along that axis is shared once all atoms move. Inside the host's bands these are rough, since they rest mostly on the perfect crystal's force constants, and are no sharp lines. A small v is a vacancy.", "notes": ["PBEsol has no values, as by our test it relaxed to another structure, or put the unpaired electrons elsewhere."], "structure_in_r²SCAN": {"shape": "One O lies between the sites, with 1 H at 0.96 Å and 1 Si at 1.68 Å. One H lies between the sites, with 1 O at 0.96 Å. One O lies between the sites, with 2 Si at 1.58 to 1.72 Å. A 2-fold site of O is empty, 1.06 Å from the O, 2.01 Å from the H and 1.26 Å from the O.", "point_group": "C1", "atoms_Å": {"H#1": "0.000 0.000 0.000", "O#2": "0.133 -2.836 1.483", "O#3": "0.286 -0.797 0.447", "Si#4": "1.403 -2.464 2.347", "Si#5": "-0.963 -1.918 0.520", "O#6": "1.400 -3.690 3.425", "O#7": "1.485 1.326 -0.750"}, "largest_force_left_eV/Å": 0.007}, "electrons_in_r²SCAN": {"net_spin_μB": 0, "least_gap_within_one_spin_at_the_k_point_eV": 6.09, "energies_of_other_net_spins_above_it_unrelaxed_eV": {"2 μB": 6.55}}, "top_of_the_host's_phonon_bands_in_r²SCAN": "1226 cm⁻¹, from the force constants of a perfect cell of 144 sites. Those lack the long-range field of the longest longitudinal optical waves, which may lie higher, or in a gap. Without that field a gap among the optical bands can also close, and a mode in it then isn't listed.", "local_modes": [{"r²SCAN_wavenumber_cm⁻¹": 3846, "degeneracy": 1, "lies": "214% above the host's phonon bands", "motion": "It mainly stretches O#3–H#1.", "shares_of_its_kinetic_energy": {"H#1": 0.94, "O#3": 0.06}, "moves_for_a_longest_of_1": {"H#1": "-0.28 0.84 -0.46", "O#3": "0.02 -0.05 0.03"}, "changes_of_bonds_with_those_moves": {"H#1–O#3": 1.06}, "direction_of_H#1's_move": "63° from the c axis", "isotopes_in_r²SCAN": [{"change": "D in place of H at H#1", "wavenumber_cm⁻¹": 2798, "shift_cm⁻¹": -1048.1, "ratio_of_H's_to_D's": 1.375}, {"change": "¹⁸O in place of ¹⁶O at O#3", "wavenumber_cm⁻¹": 3834, "shift_cm⁻¹": -12.1}], "anharmonic_in_r²SCAN": {"fundamental_cm⁻¹": 3693, "change_from_the_harmonic_%": -4.0, "first_overtone_cm⁻¹": 7229, "fundamental_with_D_cm⁻¹": 2717, "ratio_of_H's_to_D's": 1.359, "change_in_O#3–H#1_in_Å_and_energy_in_eV": ["-0.245 2.995", "-0.122 0.522", "0.000 0.000", "0.122 0.295", "0.245 0.925", "0.367 1.655"]}, "by_method_cm⁻¹": {"r²SCAN": 3846, "HSE06": 3922, "RPBE": 3768}, "methods'_range_as_%_of_their_mean": 4.0}], "light_atoms_in_r²SCAN": [{"atom": "H#1", "neighbours_Å": {"O#3": 0.957}, "nearest_N_O_or_F_that_it_faces": "O#7, at 2.13 Å from it and 2.72 Å from O#3, with an angle of 118° at the H", "principal_axes": [{"axis": "-0.28 0.84 -0.46", "force_constant_eV/Å²": 51.8, "own_wavenumber_cm⁻¹": 3737, "quartiles_cm⁻¹": [3850, 3850, 3850]}, {"axis": "0.93 0.36 0.11", "force_constant_eV/Å²": 3.79, "own_wavenumber_cm⁻¹": 1011, "quartiles_cm⁻¹": [1040, 1040, 1070]}, {"axis": "-0.26 0.39 0.88", "force_constant_eV/Å²": 1.13, "own_wavenumber_cm⁻¹": 553, "quartiles_cm⁻¹": [540, 550, 600]}], "harmonic_zero_point_energy_saved_by_D_meV": 93}, {"atom": "O#2", "neighbours_Å": {"Si#4": 1.58, "Si#5": 1.724}, "angle_between_them_°": 134, "principal_axes": [{"axis": "-0.80 0.05 -0.59", "force_constant_eV/Å²": 54.5, "own_wavenumber_cm⁻¹": 962, "quartiles_cm⁻¹": [740, 1070, 1120]}, {"axis": "-0.20 -0.96 0.19", "force_constant_eV/Å²": 16.4, "own_wavenumber_cm⁻¹": 528, "quartiles_cm⁻¹": [290, 530, 660]}, {"axis": "-0.56 0.27 0.78", "force_constant_eV/Å²": 7.21, "own_wavenumber_cm⁻¹": 350, "quartiles_cm⁻¹": [180, 310, 440]}]}], "bonds_by_method_Å": {"H#1–O#3": {"r²SCAN": 0.957, "HSE06": 0.954, "RPBE": 0.963}, "H#1···O#7": {"r²SCAN": 2.127, "HSE06": 2.124, "RPBE": 2.158}, "O#2–Si#4": {"r²SCAN": 1.58, "HSE06": 1.578, "RPBE": 1.594}}, "host_crystal": {"primitive_cell_Å": ["4.9192 0.0000 0.0000", "-2.4596 4.2602 0.0000", "0.0000 0.0000 5.4160"], "supercell_matrices": {"72 sites": [[-1, -2, -1], [1, 2, -1], [2, 0, -1]]}}, "run_times": ["r²SCAN relaxation, force constants and local modes, in VASP, in the small cell (74 atoms): 5,988 s on 16 vCPUs (AMD EPYC).", "HSE06 relaxation and displacements, in VASP, in the small cell (74 atoms): 2,384 s on 16 vCPUs (Intel Xeon).", "PBEsol relaxation and displacements, in VASP, in the small cell (74 atoms): 1,130 s on 16 vCPUs (AMD EPYC).", "RPBE relaxation and displacements, in VASP, in the small cell (74 atoms): 681 s on 16 vCPUs (AMD EPYC).", "r²SCAN single point at another spin, in VASP, in the small cell (74 atoms): 158 s on 16 vCPUs (AMD EPYC)."]}